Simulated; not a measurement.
{"material": "amorphous Si₇₉Al₂₁ oxynitride with 35% N", "family": "silicate, aluminate and oxynitride glasses", "design": {"Al": 21, "Mg": 0, "Sr": 0, "La": 0, "Y": 0, "Sc": 0, "Ta": 0, "Ti": 0, "nitrogen": 35}, "nominal_atomic_percent": {"Si": 30.24, "Al": 8.04, "O": 40.12, "N": 21.6}, "method": "One small cell of this glass, which a learned potential quenched from the melt. r²SCAN in the DFT code relaxed the atoms without spin, in a cell whose volume the potential had set, and HSE06 was run on the result. A gap lies between a cell's highest filled and lowest empty levels at Γ, so tail and defect states count. The formation energy is from the elements' crystals and O₂ and N₂ molecules, with no correction. The quench is many orders of magnitude faster than any real melt's, and the glass has no hydrogen or pores, so a deposited film may be denser or lighter. This composition may crystallise, unmix or lose nitrogen when it is really melted.", "check_against_measurements": "None of these values has been checked against measurements.", "atoms_in_the_cell": {"Al": 6, "N": 18, "O": 32, "Si": 25}, "shows_crystalline_order": false, "formation_energy_ev_per_atom": -2.142, "r2scan_gap_ev": 3.52, "hse06_gap_ev": 4.466, "relaxation": {"converged": true, "steps": 6, "energy_change_ev": -0.102, "largest_force_left_ev_per_angstrom": 0.014}, "structure_from_the_learned_potential": {"cubic_cell_side_angstrom": 10.055, "positions_angstrom": {"Al": [[0.526, 7.811, 8.464], [1.948, 0.787, 5.762], [9.097, 9.778, 5.937], [0.838, 4.779, 7.437], [0.53, 3.076, 9.931], [6.919, 0.991, 1.833]], "N": [[7.387, 2.961, 1.473], [5.787, 4.018, 6.551], [0.64, 9.707, 5.076], [1.271, 9.429, 2.249], [5.022, 8.565, 5.261], [3.118, 10.048, 6.924], [8.572, 5.256, 3.26], [4.11, 5.558, 4.686], [8.91, 1.605, 6.575], [2.407, 7.7, 8.429], [3.93, 3.003, 4.352], [3.754, 6.02, 0.32], [2.642, 5.058, 7.85], [3.26, 9.927, 9.935], [5.696, 0.588, 3.328], [0.921, 1.344, 0.405], [9.921, 6.179, 7.961], [6.712, 2.331, 8.513]], "O": [[8.89, 3.145, 9.208], [3.949, 2.513, 7.755], [6.418, 3.902, 3.895], [8.474, 0.054, 1.902], [8.677, 0.602, 9.012], [6.711, 4.808, 9.148], [5.955, 0.568, 0.452], [9.104, 8.433, 7.201], [5.355, 8.114, 0.366], [4.411, 7.357, 2.719], [2.972, 0.39, 4.265], [9.095, 7.546, 2.191], [7.345, 6.254, 6.92], [7.587, 9.63, 5.154], [1.126, 4.551, 0.603], [8.863, 2.752, 3.97], [5.222, 9.315, 8.182], [3.265, 1.428, 2.074], [0.996, 9.778, 8.264], [6.529, 6.193, 1.651], [9.462, 6.681, 5.287], [1.221, 3.113, 8.236], [3.083, 4.5, 2.359], [5.536, 1.106, 6.36], [4.952, 6.356, 7.941], [9.965, 8.756, 0.094], [1.347, 4.948, 4.168], [3.244, 3.398, 9.993], [6.907, 7.847, 3.517], [2.506, 7.817, 4.302], [1.201, 2.327, 5.429], [9.744, 4.247, 5.899]], "Si": [[1.728, 9.21, 3.914], [3.452, 6.363, 8.632], [7.792, 3.693, 3.044], [0.085, 0.238, 9.515], [6.193, 5.353, 7.648], [9.656, 9.009, 1.775], [9.665, 2.594, 5.421], [6.328, 9.233, 4.263], [4.748, 9.706, 6.632], [2.933, 4.458, 3.943], [5.514, 2.457, 7.295], [2.654, 9.373, 8.387], [2.746, 4.704, 0.828], [7.257, 3.403, 9.824], [8.861, 6.834, 6.827], [8.284, 1.87, 8.1], [4.115, 1.402, 3.498], [5.179, 4.149, 4.916], [2.876, 3.491, 8.404], [9.824, 5.313, 4.494], [4.992, 9.57, 9.82], [4.076, 7.308, 4.336], [5.01, 6.846, 1.291], [7.743, 6.733, 2.671], [2.249, 0.514, 1.183]]}}, "structure_relaxed_by_dft": {"cubic_cell_side_angstrom": 10.055, "positions_angstrom": {"Al": [[0.556, 7.79, 8.425], [1.928, 0.788, 5.746], [9.104, 9.761, 5.937], [0.889, 4.784, 7.46], [0.542, 3.066, 9.932], [6.907, 0.991, 1.827]], "N": [[7.37, 2.965, 1.478], [5.759, 4.011, 6.568], [0.643, 9.688, 5.081], [1.268, 9.435, 2.262], [5.017, 8.591, 5.255], [3.103, 0.026, 6.923], [8.546, 5.268, 3.277], [4.106, 5.558, 4.69], [8.93, 1.606, 6.571], [2.437, 7.697, 8.412], [3.919, 3.007, 4.34], [3.763, 6.017, 0.312], [2.688, 5.042, 7.864], [3.254, 9.938, 9.925], [5.694, 0.592, 3.317], [0.903, 1.332, 0.402], [9.93, 6.154, 7.97], [6.711, 2.318, 8.521]], "O": [[8.892, 3.129, 9.215], [3.958, 2.474, 7.784], [6.402, 3.903, 3.912], [8.468, 0.063, 1.915], [8.672, 0.585, 8.99], [6.734, 4.804, 9.145], [5.938, 0.588, 0.446], [9.111, 8.403, 7.196], [5.345, 8.135, 0.387], [4.41, 7.351, 2.726], [2.973, 0.378, 4.266], [9.093, 7.551, 2.204], [7.361, 6.223, 6.892], [7.598, 9.658, 5.141], [1.131, 4.544, 0.601], [8.836, 2.751, 3.96], [5.2, 9.33, 8.18], [3.26, 1.427, 2.07], [0.984, 9.732, 8.27], [6.527, 6.206, 1.652], [9.48, 6.693, 5.285], [1.257, 3.104, 8.241], [3.085, 4.504, 2.358], [5.54, 1.108, 6.343], [4.988, 6.376, 7.941], [9.949, 8.756, 0.116], [1.341, 4.978, 4.17], [3.268, 3.392, 10.016], [6.905, 7.879, 3.508], [2.508, 7.812, 4.316], [1.186, 2.331, 5.388], [9.715, 4.253, 5.883]], "Si": [[1.734, 9.202, 3.918], [3.483, 6.364, 8.62], [7.77, 3.707, 3.054], [0.066, 0.217, 9.52], [6.21, 5.351, 7.648], [9.645, 9.016, 1.786], [9.65, 2.612, 5.405], [6.33, 9.253, 4.267], [4.731, 9.719, 6.625], [2.925, 4.478, 3.941], [5.51, 2.446, 7.297], [2.653, 9.38, 8.385], [2.753, 4.703, 0.826], [7.262, 3.399, 9.829], [8.875, 6.806, 6.829], [8.287, 1.867, 8.086], [4.111, 1.387, 3.493], [5.159, 4.147, 4.926], [2.913, 3.478, 8.436], [9.814, 5.32, 4.496], [4.985, 9.582, 9.815], [4.074, 7.318, 4.338], [4.999, 6.854, 1.29], [7.727, 6.756, 2.673], [2.247, 0.507, 1.179]]}}, "run_times": ["a learned potential's quench at 7 K/ps in LAMMPS, 4 melts to a run, 4 runs (397 to 400 atoms): 3,729 to 4,117 s each on 4 vCPUs (Intel Xeon).", "a learned potential's quench of 6 small cells in LAMMPS (81 atoms): 220 s on 4 vCPUs (Intel Xeon).", "r²SCAN relaxation, 6 runs (81 atoms): 16 to 30 s each on 16 vCPUs (AMD EPYC).", "r²SCAN single point, 6 runs (81 atoms): 6 to 14 s each on 16 vCPUs (AMD EPYC, Intel Xeon).", "HSE06 single point, 6 runs (81 atoms): 16 to 32 s each on 16 vCPUs (AMD EPYC, Intel Xeon)."]}